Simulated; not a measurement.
{"property": "wetting of a surface by a metal: the energies of its first pseudomorphic layers", "metal": "Ti", "substrate": "Pt(100)", "series": ["Whole layers on Pt(100), by the metal", "Whole layers of Ti, by the substrate"], "slab": "The slab was cut from the bulk crystal, and its lowest 2 atoms are held. Its cell has 9 atoms.", "method": "Plane-wave PAW DFT, with a dipole correction, a 17×17 k-mesh and 0.15 eV of Gaussian smearing, from which the energies are extrapolated to none. r²SCAN+rVV10 (cutoff 570 eV) chose the structures. PBEsol (420 eV), rev-vdW-DF2 (420 eV) and RPBE (420 eV) relaxed those again wherever they give a value, with no wider search. Each of these has its own lattice constant. In the DFT code each final energy had a search for lower electronic states with collinear spins, which doesn't try every magnetic order. There is no spin–orbit, zero-point or thermal term, and no vibrations were calculated. The free atom is in each method's lowest state, which needn't be the real atom's.", "search": "Each layer has one atom in the face's smallest cell. It was relaxed from each deep hollow of the best stack so far. Each method then relaxed the best again from a shifted start with no symmetry, while the other places may be saddles. The buried layer began as the first, with its atom and the substrate's top one swapped. The face's smallest cell allows nothing with a longer period, such as a slightly denser or looser layer, a dislocation, a ripple, or an alloy or antiferromagnetic order within a layer, any of which could lie lower. The clean face is unreconstructed too, which favours wetting where the real one reconstructs.", "definitions": "A layer's energy is the best stack's with it less the best without it, for each atom, over the unstrained bulk metal. If the first is negative, a whole layer is lower than large islands on this bare surface, so the metal wets it in equilibrium. If it's positive, this pseudomorphic layer alone doesn't wet.", "known_errors": "This method missed our own mark against measurements. In r²SCAN+rVV10 the first layer's sign gave the observed growth in 29 of 35 pairs, and wrongly said 'wets' in 1 and 'does not wet' in 5, while guessing that metals alone are wetted gets 29. Most of the latter misses are cobalt's. Real growth needn't be in equilibrium, and no nitride or carbide was among those pairs. On twelve of their own faces, metals' layers, which should be zero, were within 0.04 eV of it (about 1% of their cohesive energies). The smallest cell can hold a layer that isn't stable. Growing a stack layer by layer can miss a lower one. ", "layers'_energies_over_the_bulk_metal_eV": {"layer 1": {"r²SCAN+rVV10": -1.2, "PBEsol": -0.99, "rev-vdW-DF2": -0.95, "RPBE": -0.85}, "layer 2": {"r²SCAN+rVV10": -0.16, "PBEsol": -0.26, "rev-vdW-DF2": -0.28, "RPBE": -0.22}, "layer 3": {"r²SCAN+rVV10": 0.03, "PBEsol": 0.04, "rev-vdW-DF2": 0.04, "RPBE": 0.06}}, "agreement_on_the_sign": {"layer 1": "all 4 methods agree", "layer 2": "all 4 methods agree", "layer 3": "too close to tell, as a value is within 0.04 eV of zero"}, "first_layer's_change_of_the_surface_energy_J_per_m2": {"r²SCAN+rVV10": -2.5, "PBEsol": -2.06, "rev-vdW-DF2": -1.95, "RPBE": -1.71}, "first_layer's_binding_against_free_atoms_eV": {"r²SCAN+rVV10": 6.08, "PBEsol": 6.81, "rev-vdW-DF2": 6.34, "RPBE": 5.66}, "first_layer_buried_under_the_substrate's_top_layer_over_lying_on_it_eV": {"r²SCAN+rVV10": -1.75, "PBEsol": -1.79, "rev-vdW-DF2": -1.83, "RPBE": -1.83}, "free_atom's_unpaired_electrons": {"r²SCAN+rVV10": 4.0, "PBEsol": 4.0, "rev-vdW-DF2": 3.5, "RPBE": 3.7}, "bulk_metal_cohesive_energy_eV": {"r²SCAN+rVV10": 4.88, "PBEsol": 5.82, "rev-vdW-DF2": 5.38, "RPBE": 4.81}, "in_r²SCAN+rVV10": {"surface_cell_ang": [[2.776, 0.0], [0.0, 2.776]], "bulk_metal": "hcp, with a = 2.928 Å and c = 4.625 Å", "principal_strains_of_the_layers_percent": {"against fcc (100) at the same volume per atom": [-4.1, -4.1]}, "clean_slab": {"work_function_eV": 5.81}, "with 1 layer": {"neighbours_beneath_from_the_first_layer_up": ["4 Pt at 2.64 Å, and straight above Pt at a depth of 3.87 Å"], "bader_charges_from_the_first_layer_up_e": [0.88], "Hirshfeld_moments_from_the_first_layer_up_muB": [1.76], "top_layer's_d_band_centre_within_-10_to_8_eV_of_the_Fermi_level_eV": 0.82, "work_function_eV": 3.67, "atoms_ang": ["Pt 0.000 0.000 2.000", "Pt 1.388 1.388 3.963", "Pt 0.000 0.000 5.915", "Pt 1.388 1.388 7.879", "Pt -0.001 -0.001 9.844", "Pt 1.387 1.387 11.805", "Pt -0.001 -0.001 13.768", "Pt 1.387 1.387 15.738", "Pt -0.002 -0.002 17.846", "Ti 1.386 1.386 19.608"]}, "with 2 layers": {"neighbours_beneath_from_the_first_layer_up": ["4 Pt at 2.73 Å, and straight above Pt at a depth of 3.97 Å", "4 Ti at 2.81 Å, and straight above Pt at a depth of 3.90 Å"], "Hirshfeld_moments_from_the_first_layer_up_muB": [-0.4, 0.92], "top_layer's_d_band_centre_within_-10_to_8_eV_of_the_Fermi_level_eV": 1.38, "work_function_eV": 4.21, "atoms_ang": ["Pt 0.000 0.000 2.000", "Pt 1.388 1.388 3.963", "Pt 0.000 0.000 5.915", "Pt 1.389 1.389 7.881", "Pt 0.002 0.002 9.848", "Pt 1.390 1.390 11.809", "Pt 0.003 0.003 13.769", "Pt 1.392 1.392 15.737", "Pt 0.005 0.005 17.815", "Ti 1.393 1.393 19.708", "Ti 2.780 2.780 21.714"]}, "with 3 layers": {"neighbours_beneath_from_the_first_layer_up": ["4 Pt at 2.70 Å, and straight above Pt at a depth of 3.93 Å", "4 Ti at 3.08 Å, and straight above Pt at a depth of 4.23 Å", "4 Ti at 2.82 Å, and straight above Ti at a depth of 4.40 Å"], "Hirshfeld_moments_from_the_first_layer_up_muB": [-0.72, 0.41, -1.14], "top_layer's_d_band_centre_within_-10_to_8_eV_of_the_Fermi_level_eV": 1.27, "work_function_eV": 4.17, "atoms_ang": ["Pt 0.000 0.000 2.000", "Pt 1.388 1.388 3.963", "Pt 0.000 0.000 5.915", "Pt 1.388 1.388 7.880", "Pt 0.000 0.000 9.846", "Pt 1.389 1.389 11.806", "Pt 0.001 0.001 13.766", "Pt 1.389 1.389 15.739", "Pt 0.002 0.002 17.821", "Ti 1.390 1.390 19.670", "Ti 2.778 2.778 22.046", "Ti 4.166 4.166 24.069"]}, "with the buried layer": {"top_atoms_ang": ["Pt 0.001 0.001 13.774", "Pt 1.390 1.390 15.860", "Ti 0.002 0.002 17.710", "Pt 1.390 1.390 19.486"]}}, "run_times": ["r²SCAN+rVV10 relaxation of a bulk metal in the DFT code, 2 runs (1 to 2 atoms): 10 to 18 s each on 8 vCPUs (AMD EPYC).", "r²SCAN+rVV10 relaxation of a clean slab (9 atoms): 249 s on 16 vCPUs (AMD EPYC).", "r²SCAN+rVV10 relaxation of whole layers, with the search for lower states, in the DFT code, 7 runs (10 to 12 atoms): 725 to 1,527 s each on 8 vCPUs (AMD EPYC).", "r²SCAN+rVV10 relaxation of whole layers from a shifted start, with no symmetry, in the DFT code, 8 runs (10 to 12 atoms): 199 to 849 s each on 8 vCPUs (AMD EPYC).", "PBEsol relaxation of a bulk metal in the DFT code, 2 runs (1 to 2 atoms): 7 to 9 s each on 8 vCPUs (AMD EPYC).", "PBEsol relaxation of a clean slab (9 atoms): 7 s on 16 vCPUs (AMD EPYC).", "PBEsol relaxation of whole layers, with the search for lower states, in the DFT code, 4 runs (10 to 12 atoms): 117 to 295 s each on 8 vCPUs (AMD EPYC).", "PBEsol relaxation of whole layers from a shifted start, with no symmetry, in the DFT code, 4 runs (10 to 12 atoms): 45 to 255 s each on 8 vCPUs (AMD EPYC).", "rev-vdW-DF2 relaxation of a bulk metal in the DFT code, 2 runs (1 to 2 atoms): 9 s each on 8 vCPUs (AMD EPYC).", "rev-vdW-DF2 relaxation of a clean slab (9 atoms): 7 s on 16 vCPUs (AMD EPYC).", "rev-vdW-DF2 relaxation of whole layers, with the search for lower states, in the DFT code, 4 runs (10 to 12 atoms): 104 to 329 s each on 8 vCPUs (AMD EPYC).", "rev-vdW-DF2 relaxation of whole layers from a shifted start, with no symmetry, in the DFT code, 4 runs (10 to 12 atoms): 46 to 244 s each on 8 vCPUs (AMD EPYC).", "RPBE relaxation of a bulk metal in the DFT code, 2 runs (1 to 2 atoms): 8 to 9 s each on 8 vCPUs (AMD EPYC).", "RPBE relaxation of a clean slab (9 atoms): 8 s on 16 vCPUs (AMD EPYC).", "RPBE relaxation of whole layers, with the search for lower states, in the DFT code, 4 runs (10 to 12 atoms): 125 to 228 s each on 8 vCPUs (AMD EPYC).", "RPBE relaxation of whole layers from a shifted start, with no symmetry, in the DFT code, 4 runs (10 to 12 atoms): 95 to 293 s each on 8 vCPUs (AMD EPYC).", "r²SCAN+rVV10 single point of a clean slab, with the search for lower states, in the DFT code (9 atoms): 249 s on 16 vCPUs (AMD EPYC).", "r²SCAN+rVV10 states of a free atom in the DFT code (1 atoms): 54 s on 8 vCPUs (AMD EPYC).", "PBEsol single point of a clean slab, with the search for lower states, in the DFT code (9 atoms): 45 s on 16 vCPUs (AMD EPYC).", "PBEsol states of a free atom in the DFT code (1 atoms): 24 s on 8 vCPUs (AMD EPYC).", "rev-vdW-DF2 single point of a clean slab, with the search for lower states, in the DFT code (9 atoms): 49 s on 16 vCPUs (AMD EPYC).", "rev-vdW-DF2 states of a free atom in the DFT code (1 atoms): 72 s on 8 vCPUs (AMD EPYC).", "RPBE single point of a clean slab, with the search for lower states, in the DFT code (9 atoms): 49 s on 16 vCPUs (AMD EPYC).", "RPBE states of a free atom in the DFT code (1 atoms): 65 s on 8 vCPUs (AMD EPYC)."]}